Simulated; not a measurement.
{"series": "Core-level shifts of Sc in rock-salt MgO", "what_changes": "its site, its partner and the charge", "about": "These values are gathered from the members' own records, and the series may have further members that aren't given here. A pair of members is compared in the methods that have both. The methods disagree on it if two put it in opposite orders, each by more than any stated margin, and it's otherwise too close to tell if one is within that margin. Signs are counted likewise. A percentage is null where the mean size is within the margin. Agreement between methods doesn't show that they're right.", "quantities": [{"quantity": "its Sc 2p shift, against the line of Sc_Mg(+1) in the same crystal, in eV", "methods_and_checks": ["Each is a ΔSCF shift in VASP, with a whole core hole, on r²SCAN's structure in a cell of 160 sites, and is positive for a higher binding energy. A small v is a vacancy. This method missed its lab check: r²SCAN's shifts of hosts' atoms were a mean 56% off those measured for the same bonds at surfaces, at interfaces and in films, mostly too large at charged defects and too small at neutral ones, and its shifts of guests were 89% off. That of Si–H in silicon had the wrong sign, and no metal's line was checked."], "members": [{"member": "B_Mg–Sc_Mg(+2)", "note": "The Sc has 6 O at 2.05 to 2.17 Å.", "r²SCAN": 0.04, "HSE06": 0.03, "PBEsol": 0.06}, {"member": "B_Mg–Sc_Mg(0)", "note": "The Sc has 6 O at 2.02 to 2.48 Å. With the hole the far atoms feel only part of the charge that they do of a hole in the perfect crystal (74% in PBEsol). So some charge may have fallen towards that hole, or another final state may lie close by, and this shift is less sure.", "r²SCAN": -1.98, "HSE06": -2.15, "PBEsol": -1.86}, {"member": "Ga_Mg–Sc_Mg(0)", "note": "The Sc has 6 O at 2.11 to 2.27 Å. With the hole the lowest empty level lies only 0.12 eV in PBEsol above the highest filled one, at this k-point, and the far atoms feel only part of the charge that they do of a hole in the perfect crystal (63% in r²SCAN, 58% in HSE06 and 64% in PBEsol). So some charge may have fallen towards that hole, or another final state may lie close by, and this shift is less sure.", "r²SCAN": -1.9, "HSE06": -2.15, "PBEsol": -1.64}, {"member": "Li_Mg–Sc_Mg(0)", "note": "The Sc has 6 O at 2.06 to 2.15 Å.", "r²SCAN": -0.48, "HSE06": -0.48, "PBEsol": -0.47}, {"member": "N_O–Sc_Mg(0)", "note": "The Sc has 1 N at 2.00 Å and 5 O at 2.14 to 2.22 Å.", "r²SCAN": -1.53, "HSE06": -1.59, "PBEsol": -1.44}, {"member": "Na_Mg–Sc_Mg(0)", "note": "The Sc has 6 O at 2.08 to 2.13 Å.", "r²SCAN": -0.45, "HSE06": -0.45, "PBEsol": -0.44}, {"member": "Sc_Mg–H_i(0)", "note": "The Sc has 1 H at 1.72 Å and 6 O at 2.17 to 2.19 Å.", "r²SCAN": -1.52, "HSE06": -1.64, "PBEsol": -1.47}, {"member": "Sc_Mg–v_Mg(-1)", "note": "The Sc has 6 O at 2.03 to 2.19 Å.", "r²SCAN": -0.93, "HSE06": -0.93, "PBEsol": -0.91}, {"member": "Sc_Mg–v_O(+1)", "note": "The Sc has 5 O at 2.10 Å.", "r²SCAN": -0.81, "HSE06": -0.96, "PBEsol": -0.64}], "agreement": {"margin": 0.1, "all methods": {"on_each_member's_sign": {"agree": 8, "disagree": 0, "too_close_to_tell": 1}, "on_each_pair's_order": {"agree": 32, "disagree": 0, "too_close_to_tell": 4}}, "HSE06 against r²SCAN": {"on_each_member's_sign": {"agree": 8, "disagree": 0, "too_close_to_tell": 1}, "on_each_pair's_order": {"agree": 32, "disagree": 0, "too_close_to_tell": 4}, "mean_difference": -0.0844, "mean_absolute_difference_as_percent_of_the_mean_size": 7.9, "mean_absolute_difference_in_changes_between_members_as_percent_of_their_mean_size": 12.6}, "PBEsol against r²SCAN": {"on_each_member's_sign": {"agree": 8, "disagree": 0, "too_close_to_tell": 1}, "on_each_pair's_order": {"agree": 33, "disagree": 0, "too_close_to_tell": 3}, "mean_difference": 0.0833, "mean_absolute_difference_as_percent_of_the_mean_size": 7.8, "mean_absolute_difference_in_changes_between_members_as_percent_of_their_mean_size": 11.5}}}]}